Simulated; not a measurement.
{"property": "nucleation of a metal on a surface: a small cluster, flat against heaped", "metal": "Mg", "atoms": 2, "substrate": "4H-SiC(0001), with one H on each top Si atom", "series": ["Mg clusters on 4H-SiC(0001), with one H on each top Si atom, by the number of atoms", "Clusters of 2 atoms on 4H-SiC(0001), with one H on each top Si atom, by the metal", "Clusters of 2 Mg atoms, by the substrate"], "slab": "The slab was cut from the bulk crystal, with 4 bilayers and an H-capped back. The lowest bilayer and its H are held. Its cell has 120 atoms. It ends on a hexagonally stacked bilayer, which is one of this polytype's two sorts of terrace.", "method": "Plane-wave PAW DFT, with a dipole correction, a 2×2 k-mesh and 0.03 eV of Gaussian smearing, from which the energies are extrapolated to none. r²SCAN+rVV10 (cutoff 510 eV) chose the structures. PBEsol (510 eV) and rev-vdW-DF2 (510 eV) relaxed those again wherever they give a value, with no wider search. All are on r²SCAN+rVV10's lattice. HSE06+D3(BJ) (510 eV) gives single points on r²SCAN+rVV10's structures. In the DFT code each final energy had a search for lower electronic states with collinear spins, which doesn't try every magnetic order. There is no spin–orbit, zero-point or thermal term, and no vibrations were calculated. The free atom is in each method's lowest state, which needn't be the real atom's.", "search": "The learned potentials PET-MAD-S v1.6.0 and PET-OMat-S v1.0.0 (with D3) and a third one relaxed 350 random, grown and altered starts, and any that split or came within 4.3 Å of its periodic image was dropped. r²SCAN+rVV10 at 450 eV on a 1×1 k-mesh shifted off Γ began to relax 14 of their low structures, and went on with 10, of which 2 had the full settings. A potential also chose some of the relaxations' steps, but every structure here ends on DFT's own forces (at most 0.06 eV/Å, or 0.08 in the other relaxed methods).", "definitions": "A cluster is heaped if an atom sits on top of others, or stands over 1.2 Å above one and clearly further from the slab, so an upright one counts. Any other is called flat, and can be tilted, puckered or even three-dimensional. Either may be a saddle. One under which a bond of the slab has parted counts apart, as reacted. Reactions, alloying and defects weren't searched for. But for their difference, the energies are of the lower of flat and heaped, and a positive binding is a gain.", "known_errors": "This method missed our own marks against measurements. In r²SCAN+rVV10, dimers' binding on metals had a median error of 47% (0.09 eV; always guessing the measured median gives 34%), too strong in 6 of 14, with the right sign in 10 of 11 changes over 0.1 eV. Lone atoms' binding, nearly all on metals, had a median error of 26% (0.53 eV; always guessing the measured median gives 15%), too strong in 21 of 26, with the right sign in 48 of 62 changes over 0.1 eV. Whether the flat cluster of six is the lower gave the observed wetting in 50 of 59 pairs, and wrongly said 'wets' in 9 and 'does not wet' in 0, while guessing that metals alone are wetted gets 50. No nitride, silica or passivated face was among these. A search of twice the effort from another seed, on 25 random pairs of this sort, ended over 0.1 eV lower for 8 of 129 structures and as much higher for 1 (by at most 1.2 eV, or 11% of that one's binding against free atoms). It found 6 forms that the first hadn't, and missed 3. With a denser mesh (and a metal one layer thicker) or a wider sheet, the binding per atom of 12 clusters of four against free atoms moved by at most 0.09 eV (2%). Heaped less flat moved by at most 0.11 eV (10% of its mean size), but for one case whose new search missed the lowest heap, by 2.0 eV.", "doubts": ["Some of these results are doubtful; see the notes after them."], "energies_eV": {"binding per atom, against lone adatoms": {"r²SCAN+rVV10": 0.09, "PBEsol": 0.11, "rev-vdW-DF2": 0.04, "HSE06+D3(BJ)": 0.11}, "binding of the last atom, against a lone adatom": {"r²SCAN+rVV10": 0.18, "PBEsol": 0.22, "rev-vdW-DF2": 0.09, "HSE06+D3(BJ)": 0.21}, "energy per atom over the bulk metal": {"r²SCAN+rVV10": 1.63, "PBEsol": 1.55, "rev-vdW-DF2": 1.21}, "binding per atom, against free atoms": {"r²SCAN+rVV10": 0.19, "PBEsol": 0.17, "rev-vdW-DF2": 0.17, "HSE06+D3(BJ)": 0.37}}, "agreement_on_the_sign": {"binding per atom, against lone adatoms": "too close to tell, as a value is within 0.04 eV of zero"}, "forms_not_found": {"heaped": "Of the heaped structures that r²SCAN+rVV10 followed, 6 became flat."}, "structures_in_r²SCAN+rVV10": {"surface_cell_ang": [[10.65, 0.0], [-5.33, 9.22]], "flat": {"shape": "a line", "raised_atoms": 0, "distances_between_neighbours_ang": [3.44], "each_atom's_nearest_in_the_slab_ang": ["H 3.29", "H 3.27"], "heights_over_the_clean_slab's_highest_atom_but_H_ang": [4.39, 4.4], "largest_move_of_a_slab_atom_but_H_ang": 0.0, "bader_charge_e": 0.1, "atoms'_Hirshfeld_moments_muB": [0.0, 0.0], "moment_of_the_cell_muB": 0.0, "highest_filled_and_lowest_empty_level_on_the_mesh_from_the_vacuum_eV": [-4.13, -3.4], "binding_within_the_cluster_lifted_off_and_frozen_eV": 0.13, "binding_of_that_frozen_cluster_to_the_slab_eV": 0.24, "distance_to_its_periodic_image_ang": 7.4, "atoms_from_its_middle_ang": ["Mg -1.25 -1.19 -0.01", "Mg 1.25 1.19 0.01"], "nearest_slab_atoms_ang": ["H -0.17 0.74 -2.90", "H -0.18 -2.32 -2.91", "H -2.84 -0.79 -2.91", "H 2.49 2.28 -2.91", "H 2.48 -0.79 -2.90"]}}, "states_in_HSE06+D3(BJ)": {"flat": {"moment_of_the_cell_muB": 0.0, "highest_filled_and_lowest_empty_level_on_the_mesh_from_the_vacuum_eV": [-4.32, -3.2]}, "clean slab": {"band_edges_from_the_vacuum_on_a_3x3_mesh_through_Gamma_eV": [-6.5, -3.08]}}, "lone_adatom": {"binding_against_the_free_atom_eV": {"r²SCAN+rVV10": 0.1, "PBEsol": 0.06, "rev-vdW-DF2": 0.12, "HSE06+D3(BJ)": 0.26}, "in_r²SCAN+rVV10": {"each_atom's_nearest_in_the_slab_ang": ["H 3.49"], "heights_over_the_clean_slab's_highest_atom_but_H_ang": [4.51], "largest_move_of_a_slab_atom_but_H_ang": 0.0, "bader_charge_e": 0.04, "atoms'_Hirshfeld_moments_muB": [0.0], "moment_of_the_cell_muB": 0.0, "highest_filled_and_lowest_empty_level_on_the_mesh_from_the_vacuum_eV": [-4.78, -3.36]}}, "free_atom's_unpaired_electrons": {"r²SCAN+rVV10": 0.0, "PBEsol": 0.0, "rev-vdW-DF2": 0.0, "HSE06+D3(BJ)": 0.0}, "bulk_metal_cohesive_energy_eV": {"r²SCAN+rVV10": 1.82, "PBEsol": 1.72, "rev-vdW-DF2": 1.37}, "clean_slab_in_r²SCAN+rVV10": {"band_edges_from_the_vacuum_on_a_3x3_mesh_through_Gamma_eV": [-6.13, -3.29]}, "notes_on_the_results": {"doubts": ["The lone adatom is only metastable. A separate search found one that stretches or opens a bond of the surface, and is more strongly bound by 0.17 eV in r²SCAN+rVV10 (63% of its binding) and 0.14 eV in PBEsol (71% of its binding)."]}, "run_times": ["relaxations with a learned potential, and not DFT, 5 runs (121 to 122 atoms): 1 to 14 s each on one shared H100.", "search for a cluster's structures on the learned potential PET-MAD-S v1.6.0, 2 runs (121 to 122 atoms): 131 to 311 s each on 8 vCPUs (AMD EPYC).", "search for a cluster's structures on the learned potential PET-OMat-S v1.0.0, 2 runs (121 to 122 atoms): 137 to 374 s each on 8 vCPUs (AMD EPYC).", "r²SCAN+rVV10 points of a first look at a cluster, in the DFT code, 5 runs (121 to 122 atoms): 9 to 11 s each on one H100.", "r²SCAN+rVV10 points of a first look at a cluster (first steps chosen on PET-MAD-S v1.6.0, corrected to them), in the DFT code, 12 runs (121 to 122 atoms): 17 to 22 s each on one H100.", "r²SCAN+rVV10 points of a first look at a cluster (first steps chosen on PET-OMat-S v1.0.0, corrected to them), in the DFT code, 5 runs (121 to 122 atoms): 16 to 21 s each on one H100.", "r²SCAN+rVV10 points that relax a cluster (first steps chosen on PET-OMat-S v1.0.0, corrected to them), in the DFT code, 3 runs (122 atoms): 24 to 32 s each on one H100.", "r²SCAN+rVV10 points that relax a cluster (first steps chosen on PET-MAD-S v1.6.0, corrected to them), in the DFT code, 5 runs (122 atoms): 24 to 35 s each on one H100.", "r²SCAN+rVV10 points that relax a cluster, with the search for lower states (first steps chosen on PET-MAD-S v1.6.0, corrected to them), in the DFT code (122 atoms): 24 s on one H100.", "r²SCAN+rVV10 points that relax a cluster, with the search for lower states (first steps chosen on PET-OMat-S v1.0.0, corrected to them), in the DFT code (122 atoms): 23 s on one H100.", "PBEsol points that relax a cluster, with the search for lower states (first steps chosen on PET-MAD-S v1.6.0, corrected to them), in the DFT code (122 atoms): 26 s on one H100.", "rev-vdW-DF2 points that relax a cluster, with the search for lower states (first steps chosen on PET-MAD-S v1.6.0, corrected to them), in the DFT code (122 atoms): 23 s on one H100.", "HSE06+D3(BJ) single point of a cluster on its slab, with the search for lower states, in the DFT code, 2 runs (121 to 122 atoms): 32 to 34 s each on one H100.", "r²SCAN+rVV10 single points of a cluster lifted off its slab, with the search for lower states, in the DFT code (2 atoms): 9 s on one H100.", "r²SCAN+rVV10 relaxation of a clean slab (120 atoms): 79 s on 16 vCPUs (AMD EPYC).", "test of whether clusters break a slab's bonds, on the learned potential PET-MAD-S v1.6.0 (124 atoms): 147 s on 4 vCPUs (Intel Xeon).", "test of whether clusters break a slab's bonds, on the learned potential PET-OMat-S v1.0.0 (124 atoms): 82 s on 4 vCPUs (Intel Xeon).", "drawing of a cluster's random starts, 8 runs (121 to 124 atoms): 2 to 4 s each on 4 vCPUs (AMD EPYC, Intel Xeon).", "r²SCAN+rVV10 points that relax a cluster, with the search for lower states, in the DFT code, 2 runs (121 atoms): 17 s each on one H100.", "PBEsol relaxation of a clean slab, 2 runs (120 atoms): 12 to 90 s each on 16 vCPUs (AMD EPYC).", "PBEsol points that relax a cluster, with the search for lower states, in the DFT code (121 atoms): 14 s on one H100.", "rev-vdW-DF2 relaxation of a clean slab, 2 runs (120 atoms): 23 to 136 s each on 16 vCPUs (AMD EPYC).", "rev-vdW-DF2 points that relax a cluster, with the search for lower states, in the DFT code (121 atoms): 13 s on one H100.", "r²SCAN+rVV10 single point of a clean slab, with the search for lower states, in the DFT code (120 atoms): 78 s on 16 vCPUs (AMD EPYC).", "r²SCAN+rVV10 states of a free atom in the DFT code (1 atoms): 47 s on 8 vCPUs (AMD EPYC).", "r²SCAN+rVV10 relaxation of a bulk metal in the DFT code (2 atoms): 13 s on 8 vCPUs (AMD EPYC).", "r²SCAN+rVV10 single point of a clean slab, for its band edges, in the DFT code (120 atoms): 10 s on one H200.", "PBEsol single point of a clean slab, with the search for lower states, in the DFT code (120 atoms): 57 s on 16 vCPUs (AMD EPYC).", "PBEsol states of a free atom in the DFT code (1 atoms): 8 s on 8 vCPUs (AMD EPYC).", "PBEsol relaxation of a bulk metal in the DFT code (2 atoms): 9 s on 8 vCPUs (AMD EPYC).", "rev-vdW-DF2 single point of a clean slab, with the search for lower states, in the DFT code (120 atoms): 67 s on 16 vCPUs (AMD EPYC).", "rev-vdW-DF2 states of a free atom in the DFT code (1 atoms): 17 s on 8 vCPUs (AMD EPYC).", "rev-vdW-DF2 relaxation of a bulk metal in the DFT code (2 atoms): 11 s on 8 vCPUs (AMD EPYC).", "HSE06+D3(BJ) single point of a clean slab, with the search for lower states, in the DFT code (120 atoms): 38 s on one H200.", "HSE06+D3(BJ) states of a free atom in the DFT code (1 atoms): 50 s on 8 vCPUs (AMD EPYC 9755).", "HSE06+D3(BJ) single point of a clean slab, for its band edges, in the DFT code (120 atoms): 13 s on one H200."]}